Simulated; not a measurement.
{"property": "local vibrational modes of a defect", "host": "hafnon, HfSiO₄", "formula": "HfSiO4", "defect": "F on a site of O paired with P on a site of Si", "symbol": "F_O–P_Si", "charge": "-4", "space_group_of_the_host": "I4_1/amd", "series": ["Local modes of P on a site of Si paired with another defect, in hafnon, HfSiO₄", "Local modes of F_O–P_Si in hafnon, HfSiO₄, by charge", "Local modes of F_O–P_Si(-4) across hosts"], "method": "Every value is calculated by DFT, and not measured, in the plane-wave PAW program VASP 6.6.1, and is in the meta-GGA r²SCAN unless it's under another method's name. The cell has 96 sites, on the lattice of r²SCAN in our DFT code, with one mean-value k-point, a cutoff of 500 eV and the PAW files F_GW_new, Hf_sv_GW, O_GW_new, P_GW and Si. Its charge has a uniform background, and its forces no correction for that. Each run began with a rough one in PBEsol, from neutral atoms, whose mismatch in charge can set off a BRMIX warning there. The form and spin that it starts from were the lowest at this charge in HSE06, in a search of many sites, shapes and spins in our DFT code, on an earlier build, in which this charge is stable for some Fermi levels. That leaves out states whose carrier spreads into the host's bands. Such a search misses a lower form in about 4% of cases. r²SCAN relaxed that start, and moved each light atom (P#2 and F#1) by ±0.02 Å along three axes. The other force constants began as the perfect supercell's in r²SCAN, with guessed springs for new bonds. Those that a local mode needs were then calculated, by further moves along it, until at least 95% of it lay along calculated moves. That analysis is by our own code. To compare methods, the screened hybrid HSE06 and the GGAs PBEsol and RPBE were each set to relax the defect in that cell, and to move it there along the highest of those modes, up to three (only the highest of a degenerate set), allowing for a small change in their shape. All keep that one lattice. Each method's own would change its values. There is no dispersion term, spin–orbit coupling, temperature or zero-point expansion of the lattice.", "lab_check": "For modes of heavier atoms, r²SCAN passed a check against 45 measured lines in semiconductors, with none in an oxide. It found no mode for one. Its harmonic values of the rest were 2.0% off on average and 9% at worst, and its changes between defects in one host were 8% off, with the right sign in 269 of the 270 that were over 3%. HSE06 was about 2% off, and PBEsol and RPBE 3 to 4% too low. Over both H and heavier atoms, 45 isotope shifts were 4.6% off. Most of the measured lines were read in abstracts, reviews and tables, and no mode in a gap of the host's bands was among them.", "known_error": "In 95 defects in oxides, nitrides and other crystals with wide gaps, a cell of about twice this size changed local modes by 0.5% on average and 2.6% at most, but for one that relaxed otherwise. A 2×2×2 k-mesh changed those of about 120 defects by 0.2% on average and 3% at most. Harder PAW files at 950 eV changed 115 defects' modes by 0.5% on average and 7% at most. Moving every atom changed three defects' by at most 0.2%. A mode near a band's edge can count as local in one cell and not in another, and one can be missed if it's weakly localised, above all in a gap, or if it lies mostly on a displaced neighbour. Under 1,000 cm⁻¹ HSE06's values, which come from its forces, are now and then rough. ", "definitions": "A local mode here lies outside the perfect crystal's phonon bands (over 1% above their top, or in a gap and 2.5% clear of them), and has at least 30% of its kinetic energy on the light atoms and their neighbours. The defect's other atoms may have modes of their own, which are given apart, and only where they were calculated and lie over 2% above the bands. The point group is that of the atoms within about 3 Å of the defect, to 0.05 Å. Modes that it makes degenerate are given as one, at their mean, since the cell's shape and its k-points can split them, and can lower the point group too. Wavenumbers are harmonic unless they're called anharmonic, and are for each element's commonest isotope. Whether a mode shows in infrared absorption or Raman scattering isn't calculated. A light atom's force constants and own wavenumbers are with every other atom held, along its three principal axes, and aren't lines of a spectrum. Its quartiles are those of the wavenumbers among which its kinetic energy along that axis is shared once all atoms move. Inside the host's bands these are rough, since they rest mostly on the perfect crystal's force constants, and are no sharp lines. A small v is a vacancy.", "structure_in_r²SCAN": {"shape": "One F lies 0.77 Å from a 3-fold site of O, with 2 Hf at 2.10 to 2.15 Å, 4 O at 2.33 to 2.61 Å and 1 P at 2.66 Å. One P lies between the sites, with 1 O at 1.67 Å, 1 Si at 2.13 Å and 1 Hf at 2.50 Å. A 4-fold site of Si is empty, 2.01 Å from the F and 2.18 Å from the P. Those two atoms are 2.66 Å apart.", "point_group": "C1", "atoms_Å": {"F#1": "0.000 0.000 0.000", "P#2": "-1.908 0.500 -1.791", "O#3": "-2.066 -1.015 -2.466", "Hf#4": "-0.674 -1.335 1.480", "Si#5": "-0.775 1.963 -2.838", "Hf#6": "-0.716 2.032 0.043", "O#7": "-0.817 0.786 2.038", "O#8": "1.457 -1.442 1.264", "Hf#9": "-3.883 1.977 -1.398", "O#10": "1.388 2.115 0.519", "O#11": "-0.784 -2.488 -0.145", "O#12": "-1.811 2.745 -1.645", "O#13": "0.531 -1.274 -2.622", "O#14": "-0.462 0.865 -4.129", "O#15": "-0.552 4.190 -0.203", "O#16": "-0.760 3.203 -3.978"}, "largest_force_left_eV/Å": 0.009}, "electrons_in_r²SCAN": {"net_spin_μB": 0, "least_gap_within_one_spin_at_the_k_point_eV": 3.03, "energies_of_other_net_spins_above_it_unrelaxed_eV": {"2 μB": 3.14}}, "top_of_the_host's_phonon_bands_in_r²SCAN": "1117 cm⁻¹, from the force constants of a perfect cell of 180 sites. Those lack the long-range field of the longest longitudinal optical waves, which may lie higher, or in a gap. Without that field a gap among the optical bands can also close, and a mode in it then isn't listed.", "local_modes": [{"r²SCAN_wavenumber_cm⁻¹": 780, "degeneracy": 1, "lies": "in the gap between the host's phonon bands, from 681 to 877 cm⁻¹", "motion": "It mainly stretches O#3–P#2.", "shares_of_its_kinetic_energy": {"O#3": 0.35, "P#2": 0.28, "O#16": 0.16, "Si#5": 0.05, "O#14": 0.04, "O#12": 0.02}, "moves_for_a_longest_of_1": {"P#2": "0.13 0.61 0.16", "O#3": "-0.17 -0.89 -0.42", "Si#5": "-0.22 0.04 0.19", "O#12": "0.17 -0.09 -0.15", "O#13": "-0.10 -0.01 0.01", "O#14": "0.05 0.31 -0.09", "O#15": "0.05 0.05 0.10", "O#16": "0.06 -0.61 0.27"}, "changes_of_bonds_with_those_moves": {"P#2–O#3": 1.63, "P#2–Si#5": -0.59, "P#2–Hf#9": -0.3}, "direction_of_P#2's_move": "76° from the c axis", "isotopes_in_r²SCAN": [{"change": "¹⁸O in place of ¹⁶O at O#3", "wavenumber_cm⁻¹": 765, "shift_cm⁻¹": -14.5}], "by_method_cm⁻¹": {"r²SCAN": 780, "HSE06": 794, "PBEsol": 764, "RPBE": 764}, "methods'_range_as_%_of_their_mean": 4.0}, {"r²SCAN_wavenumber_cm⁻¹": 707, "degeneracy": 1, "lies": "in the gap between the host's phonon bands, from 681 to 877 cm⁻¹, but so near them that the longest longitudinal optical waves, which the cell lacks, may reach it", "motion": "It's mostly a motion of other atoms, with under a tenth of its kinetic energy on P#2 and F#1.", "shares_of_its_kinetic_energy": {"O#11": 0.42, "Si#5": 0.05, "O#8": 0.04, "O#12": 0.03, "O#14": 0.03, "O#13": 0.03, "O#15": 0.03, "O#3": 0.02}, "moves_for_a_longest_of_1": {"F#1": "-0.02 0.17 -0.02", "P#2": "0.04 -0.04 -0.07", "O#3": "-0.03 0.22 0.08", "Si#5": "-0.11 -0.02 0.24", "O#7": "-0.01 -0.04 -0.07", "O#8": "0.16 -0.04 0.24", "O#10": "0.05 0.00 -0.03", "O#11": "-0.01 -1.00 -0.03", "O#12": "0.00 -0.22 -0.16", "O#13": "0.26 0.00 -0.08", "O#14": "0.05 0.20 -0.18", "O#15": "0.07 0.13 0.21", "O#16": "0.03 -0.12 -0.09"}, "changes_of_bonds_with_those_moves": {"P#2–O#3": -0.29, "P#2–Si#5": -0.21, "F#1–Hf#4": 0.11, "F#1–Hf#6": -0.18, "F#1–O#7": -0.12, "F#1–O#8": 0.38, "F#1–O#11": 1.11}, "isotopes_in_r²SCAN": [{"change": "¹⁸O in place of ¹⁶O at O#11", "no_value": "It then mixes with other modes, or no longer counts as local."}], "by_method_cm⁻¹": {"r²SCAN": 707, "HSE06": 711, "PBEsol": 691, "RPBE": 695}, "methods'_range_as_%_of_their_mean": 2.8}, {"r²SCAN_wavenumber_cm⁻¹": 701, "degeneracy": 1, "lies": "in the gap between the host's phonon bands, from 681 to 877 cm⁻¹, but so near them that the longest longitudinal optical waves, which the cell lacks, may reach it", "motion": "It's mostly a motion of other atoms, with under a tenth of its kinetic energy on P#2 and F#1.", "shares_of_its_kinetic_energy": {"O#12": 0.18, "O#3": 0.1, "O#11": 0.1, "Si#5": 0.1, "O#13": 0.1, "O#15": 0.08, "O#14": 0.06, "O#16": 0.03}, "moves_for_a_longest_of_1": {"F#1": "-0.02 0.14 -0.02", "P#2": "-0.04 0.04 0.21", "O#3": "-0.40 -0.56 -0.32", "Si#5": "0.29 0.12 -0.46", "O#7": "0.00 0.07 -0.07", "O#8": "-0.05 -0.02 0.13", "O#10": "-0.08 0.01 0.07", "O#11": "-0.01 -0.75 -0.04", "O#12": "-0.11 0.88 0.46", "O#13": "0.73 -0.02 -0.08", "O#14": "-0.04 -0.57 -0.16", "O#15": "-0.18 -0.47 -0.46", "O#16": "-0.07 0.13 0.34"}, "changes_of_bonds_with_those_moves": {"P#2–O#3": 0.79, "P#2–Si#5": 0.55, "F#1–Hf#6": -0.15, "F#1–O#8": 0.15, "F#1–O#10": -0.12, "F#1–O#11": 0.84}, "by_method_cm⁻¹": {"r²SCAN": 701, "HSE06": 705, "PBEsol": 682, "RPBE": 686}, "methods'_range_as_%_of_their_mean": 3.3}], "light_atoms_in_r²SCAN": [{"atom": "P#2", "neighbours_Å": {"O#3": 1.665, "Si#5": 2.126, "Hf#9": 2.498}, "principal_axes": [{"axis": "0.36 0.92 0.18", "force_constant_eV/Å²": 35.9, "own_wavenumber_cm⁻¹": 562, "quartiles_cm⁻¹": [280, 480, 780]}, {"axis": "0.78 -0.19 -0.59", "force_constant_eV/Å²": 26.0, "own_wavenumber_cm⁻¹": 478, "quartiles_cm⁻¹": [340, 510, 560]}, {"axis": "-0.51 0.35 -0.78", "force_constant_eV/Å²": 14.5, "own_wavenumber_cm⁻¹": 356, "quartiles_cm⁻¹": [260, 350, 410]}]}, {"atom": "F#1", "neighbours_Å": {"Hf#4": 2.104, "Hf#6": 2.155, "O#7": 2.332, "O#8": 2.408, "O#10": 2.582, "O#11": 2.613}, "principal_axes": [{"axis": "0.26 -0.81 0.52", "force_constant_eV/Å²": 13.6, "own_wavenumber_cm⁻¹": 442, "quartiles_cm⁻¹": [360, 450, 470]}, {"axis": "-0.49 0.36 0.80", "force_constant_eV/Å²": 10.4, "own_wavenumber_cm⁻¹": 386, "quartiles_cm⁻¹": [310, 390, 420]}, {"axis": "0.83 0.47 0.30", "force_constant_eV/Å²": 5.4, "own_wavenumber_cm⁻¹": 278, "quartiles_cm⁻¹": [190, 250, 320]}]}], "bonds_by_method_Å": {"P#2–O#3": {"r²SCAN": 1.665, "HSE06": 1.659, "PBEsol": 1.675, "RPBE": 1.681}, "mean from F#1 to Hf#4 and Hf#6": {"r²SCAN": 2.129, "HSE06": 2.125, "PBEsol": 2.134, "RPBE": 2.146}}, "host_crystal": {"primitive_cell_Å": ["3.2906 3.2906 2.9854", "-3.2906 -3.2906 2.9854", "3.2906 -3.2906 -2.9854"], "supercell_matrices": {"96 sites": [[-2, 0, 0], [0, 0, -2], [-2, -2, -2]]}}, "run_times": ["r²SCAN relaxation, force constants and local modes, in VASP, in the small cell (96 atoms): 10,231 s on 16 vCPUs (AMD EPYC).", "HSE06 relaxation and displacements, in VASP, in the small cell (96 atoms): 5,062 s on 32 vCPUs (Intel Xeon).", "PBEsol relaxation and displacements, in VASP, in the small cell (96 atoms): 1,661 s on 16 vCPUs (Intel Xeon).", "RPBE relaxation and displacements, in VASP, in the small cell (96 atoms): 2,135 s on 16 vCPUs (AMD EPYC).", "r²SCAN single point at another spin, in VASP, in the small cell (96 atoms): 337 s on 16 vCPUs (AMD EPYC)."]}